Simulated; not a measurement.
{"formula": "Y4Rh4Ga", "space_group": "C2/m", "property": "plasma frequency and Fermi velocity", "method": {"name": "r²SCAN", "program": "The DFT code and BoltzTraP2 26.3.1", "known_error": "In our tests on 28 metals, its plasma frequencies missed the measured ones by 13% in the median and were mostly too high, most of all in the magnets Fe and FeSn, at 1.7 and 2.6 times the measured."}, "notes": ["BoltzTraP2 interpolated the bands from 2286 irreducible k-points. The sums over the Fermi surface are at 300 K, without spin–orbit coupling. The plasma frequency is Drude's, unscreened. All electrons are taken to have one mean free path λ, which isn't calculated. Correlations that make electrons heavier are left out."], "structure": {"cell": {"a": 10.407, "b": 4.022, "c": 9.507, "beta": 111}, "sites": [["Y", "4i", 0.1043, 0, 0.3867], ["Y", "4i", 0.2461, 0, 0.8357], ["Rh", "4i", 0.3814, 0, 0.3797], ["Rh", "4i", 0.4577, 0, 0.1334], ["Ga", "2a", 0, 0, 0]], "relaxed_in": "r²SCAN", "starting_structure": "a guess, made by putting other elements into another crystal's structure, and relaxing or resizing it with learned potentials"}, "values": {"plasma_frequency_eV": 2.91, "rms_fermi_velocity_1e5_m_per_s": 3.58, "resistivity_times_mean_free_path_1e-16_ohm_m2": 23.1, "lowest_plasma_frequency_eV": 2.06, "highest_plasma_frequency_eV": 3.71, "resistivity_times_mean_free_path_along_best_axis_1e-16_ohm_m2": 15.0, "resistivity_times_mean_free_path_along_worst_axis_1e-16_ohm_m2": 42.0}, "ground_state": {"method": "r²SCAN", "program": "dft", "energy_above_hull_meV_per_atom": 31, "magnetic_order": "none"}, "notes_on_the_results": {"notes": ["The plasma frequency is 3.71 eV along b, 2.73 at 2° from the normal to the bc plane and 2.06 at 2° from c, with a root mean square of 2.91. On their own k-mesh, these sums have 0.52 states per eV and atom at the Fermi level.", "The resistivity times λ is 15.0 × 10⁻¹⁶ Ω m² along b, 25.4 at 4° from the normal to the bc plane and 42.0 at 4° from c, with a harmonic mean of 23.1."]}, "run_times": {"this_property": ["r²SCAN single point with band energies, 8 runs (9 atoms, 240 k-points): from 11 s (bands at 111 k-points) to 28 s (bands at 1,143 k-points) on 16 vCPUs (AMD EPYC), summing to 2.7 min.", "BoltzTraP2, band interpolation and Boltzmann transport, 4 runs (9 atoms): from 4 s (6 bands, 111 irreducible k-points) to 20 s (6 bands, 2,286 irreducible k-points) on 4 vCPUs (Intel Xeon), summing to 36 s.", "Together these used 46 vCPU-minutes."]}}